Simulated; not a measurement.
{"material": "P-3m1 MgBe₂N₂(10-11) on P2₁2₁2₁ BaSiO₃(001)", "family": "junctions of semiconductors and insulators", "design": {"substrate": "BaSiO3", "film": "MgBe2N2", "fit": 1}, "method": "One abrupt interface between two stoichiometric slabs in vacuum, at 0 K, with the film strained to the substrate. Indices are on the axes of each space group's standard setting. Each crystal was relaxed beforehand in r²SCAN+rVV10 in VASP. The learned potential PET-MAD ranked its faces and endings, and with D3 chose the arrangement, and but for magnetic metals and some other magnets set the film's thinning and inner displacements and each slab's far face, which DFT holds as they are. r²SCAN+rVV10 in our DFT code (PAW, 480 eV, dipole correction) relaxed up to 6 Å on each side of the interface, and the same atoms of each slab alone, for up to three pairs of endings. The values are those of the pair with the highest work of separation less the cost of its two cuts, which is the potential's less what the bare slabs gain in DFT. Band edges are those of the unstrained bulk crystals in HSE06, plus any spin–orbit shift from r²SCAN in VASP, lined up by the atoms' potentials in each slab's middle, and followed to the interface along any field there.", "check_against_measurements": {"summary": "The valence offsets were compared with published measurements on 103 pairs, whatever face was measured, and the conduction offsets on 40, many of them derived from measured gaps. They were 0.91 and 0.93 eV off (root mean square). Half of the valence offsets were within 0.38 eV, but 19 missed by over 1 eV, and the worst by 3.9 eV. Sorted afterwards, those with a face that is said to be made neutral by a partly filled plane, or with a warning of a field, did no better than predicting no change, and those with a gap of over 6 eV were about 1.2 eV off. The work and the dipole are unchecked. About a fifth of the library was added after this comparison: most of its magnets, ordered alloys and semimetals, every crystal of over 24 atoms, and those with Pr, Nd or a noble gas.", "properties": {"valence offset": {"bar": "missed, with a mean error in a change of 0.92 eV, against a bar of 0.35 and 1.76 for predicting no change", "least_change_taken_as_resolved": "0.95 eV"}, "conduction offset": {"bar": "missed, with a mean error in a change of 0.70 eV, against a bar of 0.35 and 1.42 for predicting no change", "least_change_taken_as_resolved": "0.95 eV"}}}, "warnings": ["Nothing tests how far the two crystals would react in time, or whether this interface could be grown. Other faces, endings or oxygen contents can give very different values."], "substrate": {"formula": "BaSiO3", "space_group": "P2_12_12_1", "lattice_lengths_A": [4.569, 5.577, 12.419], "face": "(001)", "cells_in_the_ending": 1, "outer_planes_before_relaxing": "O, Ba at 0.3 Å, SiO at 1.0 Å, O at 1.5 Å", "on_the_relaxed_bare_face": "each element's outermost atom lies at a depth of 0.0 Å for O, 0.3 Å for Ba and 1.1 Å for Si", "hse06_gap_eV": 6.46, "r2scan_rvv10_gap_without_spin_orbit_coupling_eV": 5.34, "spin_orbit_coupling_included": true, "bare_ionisation_energy_eV": 6.37, "bare_electron_affinity_eV": -0.09}, "film": {"formula": "MgBe2N2", "space_group": "P-3m1", "lattice_lengths_A": [2.937, 2.937, 5.053], "face": "(10-11)", "cells_in_the_ending": 1, "outer_planes_before_relaxing": "Be, MgN₂ at 0.7 Å, Be at 1.3 Å, Be at 2.3 Å", "on_the_relaxed_bare_face": "each element's outermost atom lies at a depth of 0.0 Å for Be, 0.3 Å for N and 0.4 Å for Mg", "note": "The lattice lengths are the unstrained crystal's, and the bare levels the strained film's.", "hse06_gap_eV": 5.43, "r2scan_rvv10_gap_without_spin_orbit_coupling_eV": 4.77, "spin_orbit_coupling_included": false, "bare_ionisation_energy_eV": 4.89, "bare_electron_affinity_eV": -0.54}, "fit": "3 cells of MgBe₂N₂(10-11) on 2 of BaSiO₃(001), with [01-1-1] along [110], in 51.0 Å² and 165 atoms; the film is strained by +3.7% and −1.4% in the plane and −0.3% along its normal", "values": {"valence_offset_eV": 3.07, "conduction_offset_eV": 2.04, "work_of_separation_J_per_m2": 0.82, "shortest_distance_across_A": 1.66, "interface_dipole_eV": 1.59, "alignment": "staggered (type II), with the lower conduction edge in BaSiO₃ and the higher valence edge in MgBe₂N₂"}, "standard_errors": {}, "definitions": {"valence_offset_eV": "The film's valence edge less the substrate's.", "conduction_offset_eV": "The film's conduction edge less the substrate's.", "work_of_separation_J_per_m2": "The energy to part the interface into two relaxed slabs, with the film still strained.", "shortest_distance_across_A": "The shortest distance between an atom of the substrate and one of the film.", "interface_dipole_eV": "How far joining raises the film's levels against the substrate's, from where a common vacuum level puts them."}, "search": ["the learned potential PET-MAD, with D3's dispersion, relaxed 32 placings, and has a work of separation of 1.05 J/m² for this one", "BaSiO₃ ends, before relaxing and in one cell of its face, in O, Ba at 0.3 Å, SiO at 1.0 Å, O at 1.5 Å", "MgBe₂N₂ ends, before relaxing and in one cell of its face, in Be, MgN₂ at 0.7 Å, Be at 1.3 Å, Be at 2.3 Å"], "other_endings": [], "bonding": "shortest distance across 1.66 Å (Be–O, the film's atom first); contacts within 1.17 times their covalent radii and 0.7 Å of both atoms' shortest: Be–O 3.9 per nm² at 1.66–1.68 Å, N–Ba 5.9 per nm² at 2.90–3.29 Å, Mg–Ba 5.9 per nm² at 3.16–3.50 Å, Be–Ba 3.9 per nm² at 3.19–3.50 Å", "structure": {"cell_A": [[4.569, 5.577, 0.0], [-4.569, 5.577, 0.0], [0.0, 0.0, 46.08]], "symbols": "O Ba O Si O O Si O Ba O O Ba O Si O O Si O Ba O O Ba O Si O O Si O Ba O O Ba O Si O O Si O Ba O O Ba O Si O O Si O Ba O O Ba O Si O O Si O Ba O Be N Mg N Be Be N Mg N Be Be N Mg N Be Be N Mg N Be Be N Mg N Be Be N Mg N Be Be N Mg N Be Be N Mg N Be Be N Mg N Be Be N Mg N Be Be N Mg N Be Be N Mg N Be Be N Mg N Be Be N Mg N Be Be N Mg N Be Be N Mg N Be Be N Mg N Be Be N Mg N Be Be N Mg N Be Be N Mg N Be Be N Mg N Be", "substrate_atoms": 60, "positions_from_the_learned_potential_A": [[-1.1, 7.85, 6.63], [1.26, 3.79, 6.92], [3.47, 5.15, 7.41], [-0.8, 6.7, 7.68], [0.84, 1.17, 8.06], [-1.44, 7.09, 9.19], [-3.07, 7.23, 9.51], [1.21, 3.23, 9.7], [3.54, 4.53, 10.37], [-3.41, 6.24, 10.72], [-1.16, 9.01, 12.75], [1.05, 1.76, 13.07], [-1.17, 6.02, 13.66], [3.1, 4.47, 13.92], [1.48, 4.36, 14.29], [-0.81, 9.58, 15.38], [0.81, 3.89, 15.75], [1.11, 2.34, 16.01], [-1.23, 6.61, 16.6], [1.13, 4.94, 16.92], [-1.11, 7.72, 19.12], [1.23, 3.69, 19.19], [3.32, 5.12, 19.98], [-0.77, 6.7, 20.3], [0.79, 1.06, 20.45], [-1.6, 6.91, 21.75], [-3.24, 7.08, 21.97], [1.13, 3.07, 22.16], [-1.06, 9.74, 22.7], [-3.81, 6.03, 23.05], [-1.1, 2.27, 6.63], [1.26, 9.37, 6.92], [-1.1, 5.15, 7.41], [-0.8, 1.13, 7.68], [0.84, 6.75, 8.06], [3.13, 7.09, 9.19], [1.5, 7.23, 9.51], [1.21, 8.8, 9.7], [-1.02, 4.53, 10.37], [1.16, 6.24, 10.72], [-1.16, 3.43, 12.75], [1.05, 7.33, 13.07], [3.4, 6.02, 13.66], [-1.47, 4.47, 13.92], [-3.09, 4.36, 14.29], [-0.81, 4.01, 15.38], [0.81, 9.47, 15.75], [1.11, 7.92, 16.01], [3.34, 6.61, 16.6], [-3.44, 4.94, 16.92], [-1.15, 2.11, 18.96], [1.29, 9.42, 19.22], [-0.9, 5.14, 19.95], [-0.86, 1.08, 20.15], [0.73, 7.13, 20.85], [-1.42, 1.75, 21.56], [1.65, 7.21, 22.23], [1.41, 8.57, 23.03], [-0.9, 4.43, 22.76], [1.51, 5.88, 23.09], [0.25, 0.93, 39.45], [-2.8, 5.73, 39.17], [0.25, 9.63, 39.08], [0.25, 2.47, 38.85], [-2.8, 7.31, 38.33], [-2.8, 5.39, 37.42], [0.25, 10.16, 36.9], [1.78, 8.55, 36.76], [-2.79, 6.93, 36.6], [0.25, 0.56, 36.09], [0.25, 9.82, 35.17], [-2.79, 3.44, 34.64], [-2.79, 7.41, 34.51], [-4.32, 5.8, 34.37], [-2.79, 4.99, 33.84], [1.78, 8.7, 32.9], [1.78, 2.32, 32.37], [0.25, 0.7, 32.24], [-2.79, 4.67, 32.11], [0.25, 9.44, 31.57], [-2.79, 7.57, 30.64], [0.25, 1.19, 30.11], [-2.79, 5.15, 29.98], [0.25, 9.12, 29.84], [0.25, 2.74, 29.31], [0.22, 0.85, 28.38], [-2.8, 5.61, 27.88], [0.26, 9.6, 27.7], [0.25, 2.4, 27.6], [-2.8, 7.16, 27.11], [-2.87, 5.25, 26.13], [0.23, 10.09, 25.56], [0.28, 2.85, 25.51], [-2.76, 6.86, 25.42], [0.39, 0.5, 24.69], [-1.27, 6.5, 39.45], [0.25, 5.73, 39.17], [-1.27, 4.05, 39.08], [-1.27, 8.05, 38.85], [0.25, 7.31, 38.33], [0.25, 5.39, 37.42], [-1.27, 4.59, 36.9], [0.25, 2.97, 36.76], [0.25, 6.93, 36.6], [-1.27, 6.13, 36.09], [-1.27, 4.25, 35.17], [0.25, 3.44, 34.64], [0.25, 7.41, 34.51], [-1.27, 5.8, 34.37], [0.25, 4.99, 33.84], [0.25, 3.12, 32.9], [0.25, 7.89, 32.37], [-1.27, 6.28, 32.24], [0.25, 4.67, 32.11], [-1.27, 3.86, 31.57], [0.25, 7.57, 30.64], [-1.27, 6.77, 30.11], [0.25, 5.15, 29.98], [-1.27, 3.54, 29.84], [-1.27, 8.31, 29.31], [-1.26, 6.42, 28.39], [0.26, 5.61, 27.88], [-1.29, 4.0, 27.69], [-1.27, 7.98, 27.63], [0.29, 7.17, 27.07], [0.32, 5.26, 26.13], [-1.27, 4.52, 25.57], [-1.29, 8.48, 25.59], [0.22, 6.83, 25.38], [-1.27, 6.14, 25.23], [1.77, 6.5, 39.45], [3.3, 5.73, 39.17], [1.78, 4.05, 39.08], [1.77, 8.05, 38.85], [-1.27, 1.73, 38.33], [3.3, 5.39, 37.42], [1.78, 4.59, 36.9], [-1.27, 8.55, 36.76], [3.3, 6.93, 36.6], [1.78, 6.13, 36.09], [1.78, 4.25, 35.17], [-1.27, 9.02, 34.64], [-1.27, 1.83, 34.51], [1.78, 5.8, 34.37], [3.3, 4.99, 33.84], [-1.27, 8.7, 32.9], [-1.27, 2.32, 32.37], [1.78, 6.28, 32.24], [3.3, 4.67, 32.11], [1.78, 3.86, 31.57], [-1.27, 1.99, 30.64], [1.78, 6.77, 30.11], [3.3, 5.15, 29.98], [1.78, 3.54, 29.84], [1.78, 8.31, 29.31], [1.79, 6.43, 28.38], [3.3, 5.64, 27.85], [1.79, 4.04, 27.72], [1.77, 7.98, 27.59], [3.26, 7.18, 27.0], [3.34, 5.32, 26.04], [1.79, 4.48, 25.58], [1.69, 8.48, 25.18], [3.31, 6.86, 25.26], [1.73, 6.0, 24.74]], "relaxed_positions_A": [[-1.1, 7.85, 6.63], [1.26, 3.79, 6.92], [3.47, 5.15, 7.41], [-0.8, 6.7, 7.68], [0.84, 1.17, 8.06], [-1.44, 7.09, 9.19], [-3.07, 7.23, 9.51], [1.21, 3.23, 9.7], [3.54, 4.53, 10.37], [-3.41, 6.24, 10.72], [-1.16, 9.01, 12.75], [1.05, 1.76, 13.07], [-1.17, 6.02, 13.66], [3.1, 4.47, 13.92], [1.48, 4.36, 14.29], [-0.81, 9.58, 15.38], [0.81, 3.89, 15.75], [1.11, 2.34, 16.01], [-1.23, 6.61, 16.6], [1.13, 4.94, 16.92], [-1.1, 7.72, 19.04], [1.25, 3.81, 19.27], [3.47, 5.14, 19.82], [-0.81, 6.65, 20.2], [0.86, 1.18, 20.45], [-1.51, 7.03, 21.68], [-3.15, 7.24, 21.95], [1.19, 3.24, 22.09], [-1.05, 10.06, 22.75], [-3.68, 6.26, 23.09], [-1.1, 2.27, 6.63], [1.26, 9.37, 6.92], [-1.1, 5.15, 7.41], [-0.8, 1.13, 7.68], [0.84, 6.75, 8.06], [3.13, 7.09, 9.19], [1.5, 7.23, 9.51], [1.21, 8.8, 9.7], [-1.02, 4.53, 10.37], [1.16, 6.24, 10.72], [-1.16, 3.43, 12.75], [1.05, 7.33, 13.07], [3.4, 6.02, 13.66], [-1.47, 4.47, 13.92], [-3.09, 4.36, 14.29], [-0.81, 4.01, 15.38], [0.81, 9.47, 15.75], [1.11, 7.92, 16.01], [3.34, 6.61, 16.6], [-3.44, 4.94, 16.92], [-1.06, 2.16, 18.9], [1.25, 9.37, 19.28], [-1.1, 5.11, 19.88], [-0.76, 1.11, 20.07], [0.81, 6.74, 20.59], [-1.41, 1.65, 21.5], [1.57, 7.27, 21.97], [1.23, 8.81, 22.22], [-0.99, 4.47, 22.73], [1.42, 6.18, 23.13], [0.38, 1.27, 39.52], [-2.66, 6.08, 39.24], [0.39, 9.98, 39.15], [0.39, 2.82, 38.92], [-2.66, 7.66, 38.4], [-2.66, 5.73, 37.49], [0.39, 10.51, 36.97], [1.91, 8.9, 36.83], [-2.66, 7.28, 36.67], [0.39, 0.9, 36.16], [0.39, 10.17, 35.24], [-2.66, 3.79, 34.71], [-2.66, 7.75, 34.58], [-4.18, 6.14, 34.44], [-2.66, 5.34, 33.91], [1.91, 9.04, 32.97], [1.91, 2.66, 32.44], [0.39, 1.05, 32.31], [-2.66, 5.01, 32.18], [0.39, 9.79, 31.64], [-2.66, 7.91, 30.71], [0.39, 1.54, 30.18], [-2.66, 5.5, 30.04], [0.39, 9.46, 29.91], [0.39, 3.08, 29.38], [0.36, 1.2, 28.44], [-2.67, 5.95, 27.92], [0.38, 9.95, 27.78], [0.39, 2.75, 27.65], [-2.66, 7.5, 27.16], [-2.72, 5.6, 26.17], [0.38, 10.41, 25.59], [0.44, 3.19, 25.55], [-2.61, 7.2, 25.44], [0.54, 0.81, 24.72], [-1.14, 6.85, 39.52], [0.38, 6.08, 39.24], [-1.14, 4.4, 39.15], [-1.14, 8.4, 38.92], [0.39, 7.66, 38.4], [0.39, 5.73, 37.49], [-1.14, 4.93, 36.97], [0.39, 3.32, 36.83], [0.39, 7.28, 36.67], [-1.14, 6.48, 36.16], [-1.14, 4.59, 35.24], [0.39, 3.79, 34.71], [0.39, 7.75, 34.58], [-1.14, 6.14, 34.44], [0.39, 5.34, 33.91], [0.39, 3.47, 32.97], [0.39, 8.24, 32.44], [-1.14, 6.63, 32.31], [0.39, 5.01, 32.18], [-1.14, 4.21, 31.64], [0.39, 7.91, 30.71], [-1.13, 7.11, 30.18], [0.39, 5.5, 30.04], [-1.14, 3.89, 29.91], [-1.14, 8.66, 29.38], [-1.13, 6.76, 28.46], [0.4, 5.95, 27.93], [-1.14, 4.35, 27.77], [-1.13, 8.33, 27.69], [0.4, 7.51, 27.15], [0.45, 5.6, 26.19], [-1.13, 4.85, 25.6], [-1.14, 8.81, 25.65], [0.35, 7.19, 25.44], [-1.13, 6.46, 25.22], [1.91, 6.85, 39.52], [3.43, 6.08, 39.24], [1.91, 4.4, 39.15], [1.91, 8.4, 38.92], [-1.14, 2.08, 38.4], [3.43, 5.73, 37.49], [1.91, 4.93, 36.97], [-1.14, 8.9, 36.83], [3.43, 7.28, 36.67], [1.91, 6.48, 36.16], [1.91, 4.59, 35.24], [-1.13, 9.37, 34.71], [-1.14, 2.18, 34.58], [1.91, 6.14, 34.44], [3.43, 5.34, 33.91], [-1.14, 9.04, 32.97], [-1.13, 2.66, 32.44], [1.91, 6.63, 32.31], [3.43, 5.01, 32.18], [1.91, 4.21, 31.64], [-1.14, 2.34, 30.71], [1.91, 7.11, 30.18], [3.43, 5.5, 30.04], [1.91, 3.89, 29.91], [1.91, 8.66, 29.38], [1.93, 6.78, 28.45], [3.44, 5.98, 27.89], [1.93, 4.38, 27.78], [1.91, 8.33, 27.64], [3.43, 7.51, 27.07], [3.44, 5.66, 26.05], [1.92, 4.82, 25.61], [1.86, 8.77, 25.51], [3.44, 7.22, 25.26], [1.77, 6.36, 24.75]], "largest_force_eV_per_A": 0.026}, "run_times": ["structure search with the learned potential PET-MAD and D3 (165 atoms): 431 s on 16 vCPUs (AMD EPYC).", "r²SCAN+rVV10 potentials and edges of a bulk crystal in our DFT code, 2 runs (5 to 20 atoms): 4 to 14 s each on 16 vCPUs (AMD EPYC).", "HSE06 band edges of a bulk crystal in our DFT code, 2 runs (5 to 20 atoms): 5 to 12 s each on 16 vCPUs (AMD EPYC).", "r²SCAN+rVV10 relaxation of a slab in our DFT code (165 atoms): 545 s on 16 vCPUs (AMD EPYC).", "r²SCAN+rVV10 relaxation of a slab in our DFT code, 3 runs (60 to 165 atoms): 27 to 115 s each on 16 vCPUs (AMD EPYC).", "r²SCAN+rVV10 single point of a slab in our DFT code, 3 runs (60 to 165 atoms): 35 to 134 s each on 16 vCPUs (AMD EPYC, Intel Xeon)."]}